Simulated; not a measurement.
{"formula": "Na2Ga2SiS6", "space_group": "Fdd2", "property": "Bader charges", "method": {"name": "r²SCAN, with Bader's analysis of the density", "program": "our DFT code", "known_error": "In our tests on over 100 crystals, our DFT code's and VASP's mean charges of an element differed by 0.01 e in the median, and by about 0.3 e at most, in perchlorates, where our DFT code's match a calculation with all the electrons."}, "notes": ["Sites are numbered by element in the order of the structure's list, and are given only where an element's atoms differ by 0.05 e or more.", "A Bader charge is not an oxidation state: in a salt it's usually smaller, and in an alloy it also counts how the atoms share the space.", "Our own script averages the atoms' charges, and gives any maximum of the density on a bond between two like atoms of a non-metal or metalloid to those atoms.", "The remaining notes are on the crystal's structure and ground state.", "The gap in r²SCAN is typically 20 to 30% too narrow, by our tests."], "structure": {"cell": {"a": 12.517, "b": 22.257, "c": 7.327}, "sites": [["Na", "16b", 0.0839, 0.209, 0], ["Ga", "16b", 0.1052, 0.1183, 0.5372], ["Si", "8a", 0, 0, 0.2518], ["S", "16b", 0.0514, 0.4278, 0.584], ["S", "16b", 0.0692, 0.3594, 0.0683], ["S", "16b", 0.1161, 0.2739, 0.6671]], "relaxed_in": "r²SCAN", "starting_structure": "a guess, made by putting other elements into another crystal's structure, and relaxing or resizing it with learned potentials"}, "values": {"mean_charges_e": {"Na": 0.88, "Ga": 1.32, "Si": 2.72, "S": -1.19}, "charges_of_unlike_sites_e": {"S1": -1.25, "S2": -1.01, "S3": -1.29}, "mean_basin_volumes_Å3": {"Na": 10.8, "Ga": 12.2, "Si": 5.6, "S": 33.7}}, "ground_state": {"method": "r²SCAN", "program": "our DFT code", "energy_above_hull_meV_per_atom": 0, "magnetic_order": "none"}, "run_times": {"this_property": ["Our DFT code, r²SCAN single point with Bader charges (22 atoms, 75 k-points): 31 s on 4 vCPUs (AMD EPYC)."]}}